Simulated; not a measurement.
{"material": "Fm-3m LuN(100) on R-3c MgCO₃(10-14)", "family": "junctions of semiconductors and insulators", "design": {"substrate": "MgCO3", "film": "LuN", "fit": 1}, "method": "One abrupt interface between two stoichiometric slabs in vacuum, at 0 K, with the film strained to the substrate. Indices are on the axes of each space group's standard setting. Each crystal was relaxed beforehand in r²SCAN+rVV10 in VASP. The learned potential PET-MAD ranked its faces and endings, and with D3 chose the arrangement, and but for magnetic metals and some other magnets set the film's thinning and inner displacements and each slab's far face, which DFT holds as they are. r²SCAN+rVV10 in our DFT code (PAW, 480 eV, dipole correction) relaxed up to 6 Å on each side of the interface, and the same atoms of each slab alone, for up to three pairs of endings. The values are those of the pair with the highest work of separation less the cost of its two cuts, which is the potential's less what the bare slabs gain in DFT. Band edges are those of the unstrained bulk crystals in HSE06, plus any spin–orbit shift from r²SCAN in VASP, lined up by the atoms' potentials in each slab's middle, and followed to the interface along any field there.", "check_against_measurements": {"summary": "The valence offsets were compared with published measurements on 103 pairs, whatever face was measured, and the conduction offsets on 40, many of them derived from measured gaps. They were 0.91 and 0.93 eV off (root mean square). Half of the valence offsets were within 0.38 eV, but 19 missed by over 1 eV, and the worst by 3.9 eV. Sorted afterwards, those with a face that is said to be made neutral by a partly filled plane, or with a warning of a field, did no better than predicting no change, and those with a gap of over 6 eV were about 1.2 eV off. The work and the dipole are unchecked. About a fifth of the library was added after this comparison: most of its magnets, ordered alloys and semimetals, every crystal of over 24 atoms, and those with Pr, Nd or a noble gas.", "properties": {"valence offset": {"bar": "missed, with a mean error in a change of 0.92 eV, against a bar of 0.35 and 1.76 for predicting no change", "least_change_taken_as_resolved": "0.95 eV"}, "conduction offset": {"bar": "missed, with a mean error in a change of 0.70 eV, against a bar of 0.35 and 1.42 for predicting no change", "least_change_taken_as_resolved": "0.95 eV"}}}, "known_limit": "Where our DFT code holds a lanthanide's 4f shell in the core, it uses pslibrary's PAW files with an added f projector. That projector was set by agreement with VASP, so a repeat in VASP isn't wholly independent. Our DFT code often warns that a k-mesh, which is shifted off Γ, lacks the crystal's symmetry. For 107 bulk crystals with that warning, the HSE06 gaps were within 0.1 eV of VASP's. Its effect on the slabs is untested.", "warnings": ["The 4f electrons of Lu are held in the core, as for a trivalent atom, by pslibrary's PAW files with an added f projector that was set by agreement with VASP.", "Nothing tests how far the two crystals would react in time, or whether this interface could be grown. Other faces, endings or oxygen contents can give very different values."], "caution": "Some of these results are doubtful; see the notes after them.", "substrate": {"formula": "MgCO3", "space_group": "R-3c", "lattice_lengths_A": [4.619, 4.619, 14.78], "face": "(10-14)", "cells_in_the_ending": 1, "outer_planes_before_relaxing": "O₂, Mg₂C₂O₂ at 0.8 Å, O₂ at 1.5 Å, O₂ at 2.7 Å", "on_the_relaxed_bare_face": "each element's outermost atom lies at a depth of 0.0 Å for O, 0.7 Å for C and 0.8 Å for Mg", "hse06_gap_eV": 7.15, "r2scan_rvv10_gap_without_spin_orbit_coupling_eV": 5.78, "spin_orbit_coupling_included": false, "bare_ionisation_energy_eV": 8.6, "bare_electron_affinity_eV": 1.45}, "film": {"formula": "LuN", "space_group": "Fm-3m", "lattice_lengths_A": [4.716, 4.716, 4.716], "face": "(100)", "cells_in_the_ending": 1, "outer_planes_before_relaxing": "LuN, LuN at 2.4 Å", "on_the_relaxed_bare_face": "each element's outermost atom lies at a depth of 0.0 Å for Lu and 0.0 Å for N", "note": "The lattice lengths are the unstrained crystal's, and the bare levels the strained film's.", "hse06_gap_eV": 1.06, "r2scan_rvv10_gap_without_spin_orbit_coupling_eV": 0.58, "spin_orbit_coupling_included": true, "bare_ionisation_energy_eV": 4.02, "bare_electron_affinity_eV": 2.96}, "fit": "6 cells of LuN(100) on 2 of MgCO₃(10-14), with [001] along [1-210], in 67.1 Å² and 260 atoms; the film is strained by +2.6% and −2.1% in the plane and +0.2% along its normal", "values": {"valence_offset_eV": 4.71, "conduction_offset_eV": -1.38, "work_of_separation_J_per_m2": 0.53, "shortest_distance_across_A": 2.3, "interface_dipole_eV": 0.12, "alignment": "straddling (type I), with the lower conduction edge in LuN and the higher valence edge in LuN"}, "standard_errors": {}, "definitions": {"valence_offset_eV": "The film's valence edge less the substrate's.", "conduction_offset_eV": "The film's conduction edge less the substrate's.", "work_of_separation_J_per_m2": "The energy to part the interface into two relaxed slabs, with the film still strained.", "shortest_distance_across_A": "The shortest distance between an atom of the substrate and one of the film.", "interface_dipole_eV": "How far joining raises the film's levels against the substrate's, from where a common vacuum level puts them."}, "search": ["the learned potential PET-MAD, with D3's dispersion, relaxed 32 placings, and has a work of separation of 0.92 J/m² for this one", "MgCO₃ ends, before relaxing and in one cell of its face, in O₂, Mg₂C₂O₂ at 0.8 Å, O₂ at 1.5 Å, O₂ at 2.7 Å", "LuN ends, before relaxing and in one cell of its face, in LuN, LuN at 2.4 Å"], "other_endings": [], "bonding": "shortest distance across 2.30 Å (N–Mg, the film's atom first); contacts within 1.17 times their covalent radii and 0.7 Å of both atoms' shortest: N–Mg 1.5 per nm² at 2.30 Å, Lu–O 7.5 per nm² at 2.43–2.69 Å, Lu–Mg 1.5 per nm² at 3.49 Å", "structure": {"cell_A": [[4.619, 0.0, 0.0], [0.0, 14.522, 0.0], [0.0, 0.0, 56.0]], "symbols": "O O Mg Mg C C O O O O O O Mg Mg C C O O O O O O Mg Mg C C O O O O O O Mg Mg C C O O O O O O Mg Mg C C O O O O O O Mg Mg C C O O O O O O Mg Mg C C O O O O O O Mg Mg C C O O O O O O Mg Mg C C O O O O O O Mg Mg C C O O O O O O Mg Mg C C O O O O O O Mg Mg C C O O O O O O Mg Mg C C O O O O O O Mg Mg C C O O O O Lu N Lu N Lu N Lu N Lu N Lu N Lu N Lu N Lu N Lu N Lu N Lu N Lu N Lu N Lu N Lu N Lu N Lu N Lu N Lu N Lu N Lu N Lu N Lu N Lu N Lu N Lu N Lu N Lu N Lu N Lu N Lu N Lu N Lu N Lu N Lu N Lu N Lu N Lu N Lu N Lu N Lu N Lu N Lu N Lu N Lu N Lu N Lu N Lu N Lu N Lu N Lu N Lu N Lu N Lu N Lu N Lu N Lu N Lu N Lu N", "substrate_atoms": 140, "positions_from_the_learned_potential_A": [[1.59, 5.14, 7.3], [3.02, 1.51, 7.31], [4.58, 0.52, 8.15], [0.04, 4.15, 8.15], [2.34, 2.32, 7.98], [2.27, 5.95, 7.98], [1.04, 2.32, 7.93], [3.57, 5.95, 7.93], [2.93, 3.18, 8.77], [1.68, 6.81, 8.77], [3.96, 0.83, 10.06], [0.65, 4.46, 10.06], [2.32, 3.46, 10.76], [2.29, 7.09, 10.76], [0.0, 5.28, 10.79], [4.62, 1.65, 10.79], [3.34, 5.28, 10.76], [1.28, 1.65, 10.77], [0.64, 6.1, 11.55], [3.98, 2.47, 11.55], [1.67, 3.76, 12.75], [2.95, 0.13, 12.75], [4.62, 6.4, 13.51], [4.62, 2.77, 13.51], [2.31, 0.95, 13.51], [2.31, 4.58, 13.51], [1.02, 0.95, 13.51], [3.6, 4.58, 13.51], [2.95, 1.77, 14.27], [1.67, 5.4, 14.27], [3.97, 6.7, 15.47], [0.64, 3.07, 15.47], [2.31, 2.08, 16.22], [2.31, 5.71, 16.22], [4.62, 3.89, 16.22], [4.62, 0.26, 16.22], [3.33, 3.89, 16.22], [1.29, 0.26, 16.22], [0.64, 4.71, 16.98], [3.97, 1.08, 16.98], [1.67, 2.38, 18.18], [2.95, 6.01, 18.18], [4.62, 5.01, 18.94], [4.62, 1.38, 18.94], [2.31, 6.83, 18.94], [2.31, 3.2, 18.94], [1.02, 6.83, 18.94], [3.6, 3.2, 18.94], [2.95, 0.39, 19.69], [1.67, 4.02, 19.69], [3.99, 5.32, 20.89], [0.63, 1.64, 20.92], [2.31, 0.69, 21.63], [2.31, 4.33, 21.56], [0.0, 2.49, 21.63], [0.01, 6.14, 21.62], [3.34, 2.49, 21.69], [1.29, 6.16, 21.66], [0.66, 3.35, 22.33], [3.97, 6.97, 22.36], [1.63, 1.08, 23.67], [2.88, 4.6, 23.53], [4.58, 3.71, 24.13], [4.6, 0.16, 24.35], [2.32, 5.39, 24.38], [2.17, 1.95, 24.46], [1.04, 5.47, 24.41], [3.45, 1.99, 24.57], [3.06, 6.06, 25.18], [1.42, 2.75, 25.13], [1.59, 12.4, 7.3], [3.02, 8.77, 7.31], [4.58, 7.78, 8.15], [0.04, 11.41, 8.15], [2.34, 9.58, 7.98], [2.27, 13.21, 7.98], [1.04, 9.58, 7.93], [3.57, 13.21, 7.93], [2.93, 10.44, 8.77], [1.68, 14.07, 8.77], [3.96, 8.09, 10.06], [0.65, 11.72, 10.06], [2.32, 10.72, 10.76], [2.29, 14.35, 10.76], [0.0, 12.54, 10.79], [4.62, 8.91, 10.79], [3.34, 12.54, 10.76], [1.28, 8.91, 10.77], [0.64, 13.36, 11.55], [3.98, 9.73, 11.55], [1.67, 11.02, 12.75], [2.95, 7.39, 12.75], [4.62, 13.66, 13.51], [4.62, 10.03, 13.51], [2.31, 8.21, 13.51], [2.31, 11.84, 13.51], [1.02, 8.21, 13.51], [3.6, 11.84, 13.51], [2.95, 9.03, 14.27], [1.67, 12.66, 14.27], [3.97, 13.96, 15.47], [0.64, 10.33, 15.47], [2.31, 9.34, 16.22], [2.31, 12.97, 16.22], [4.62, 11.15, 16.22], [4.62, 7.52, 16.22], [3.33, 11.15, 16.22], [1.29, 7.52, 16.22], [0.64, 11.97, 16.98], [3.97, 8.34, 16.98], [1.67, 9.64, 18.18], [2.95, 13.27, 18.18], [4.62, 12.28, 18.94], [4.62, 8.64, 18.94], [2.31, 14.09, 18.94], [2.31, 10.46, 18.94], [1.02, 14.09, 18.94], [3.6, 10.46, 18.94], [2.95, 7.65, 19.69], [1.67, 11.28, 19.69], [4.0, 12.57, 21.0], [0.65, 9.0, 20.99], [2.33, 7.98, 21.62], [2.3, 11.59, 21.62], [0.03, 9.8, 21.76], [0.0, 13.39, 21.76], [3.36, 9.82, 21.8], [1.29, 13.37, 21.84], [0.7, 10.61, 22.53], [3.96, 14.22, 22.49], [1.81, 8.17, 23.75], [3.05, 11.97, 24.1], [0.2, 10.87, 24.48], [4.62, 7.2, 24.2], [2.43, 12.85, 24.78], [2.44, 9.0, 24.51], [1.12, 12.73, 24.96], [3.74, 8.99, 24.57], [3.01, 13.89, 25.23], [1.81, 9.84, 25.23], [0.62, 5.39, 48.7], [2.93, 5.39, 48.7], [2.92, 5.39, 46.4], [0.62, 5.39, 46.42], [0.62, 5.39, 44.06], [0.62, 7.81, 44.06], [2.92, 5.39, 41.7], [0.62, 5.39, 41.7], [0.62, 5.39, 39.33], [2.92, 5.39, 39.33], [2.92, 5.39, 36.97], [0.62, 5.39, 36.97], [0.62, 5.39, 34.61], [2.92, 5.39, 34.61], [2.92, 5.39, 32.25], [0.62, 5.39, 32.25], [0.62, 5.36, 29.89], [2.93, 5.4, 29.9], [2.94, 5.43, 27.54], [0.63, 5.43, 27.63], [0.62, 10.23, 48.7], [2.93, 10.23, 48.7], [2.92, 10.23, 46.4], [0.62, 10.23, 46.42], [0.62, 10.23, 44.06], [0.62, 12.65, 44.06], [2.92, 10.23, 41.7], [0.62, 10.23, 41.7], [0.62, 10.23, 39.33], [2.92, 10.23, 39.33], [2.92, 10.23, 36.97], [0.62, 10.23, 36.97], [0.62, 10.23, 34.61], [2.92, 10.23, 34.61], [2.92, 10.23, 32.25], [0.62, 10.23, 32.25], [0.59, 10.25, 29.91], [2.9, 10.23, 29.92], [2.88, 10.22, 27.58], [0.53, 10.27, 27.66], [2.93, 7.81, 48.7], [0.62, 7.81, 48.7], [0.62, 7.81, 46.4], [2.93, 7.81, 46.42], [2.92, 7.81, 44.06], [2.92, 10.23, 44.06], [0.62, 7.81, 41.7], [2.92, 7.81, 41.7], [2.92, 7.81, 39.33], [0.62, 7.81, 39.33], [0.62, 7.81, 36.97], [2.92, 7.81, 36.97], [2.92, 7.81, 34.61], [0.62, 7.81, 34.61], [0.62, 7.81, 32.25], [2.92, 7.81, 32.25], [2.92, 7.81, 29.92], [0.61, 7.82, 29.9], [0.61, 7.83, 27.68], [2.92, 7.85, 27.69], [0.62, 0.55, 48.7], [2.93, 0.55, 48.7], [2.92, 0.55, 46.4], [0.62, 0.55, 46.42], [0.62, 0.55, 44.06], [0.62, 2.97, 44.06], [2.92, 0.55, 41.7], [0.62, 0.55, 41.7], [0.62, 0.55, 39.33], [2.92, 0.55, 39.33], [2.92, 0.55, 36.97], [0.62, 0.55, 36.97], [0.62, 0.55, 34.61], [2.92, 0.55, 34.61], [2.92, 0.55, 32.25], [0.62, 0.55, 32.25], [0.62, 0.55, 29.87], [2.93, 0.54, 29.86], [2.93, 0.49, 27.53], [0.62, 0.53, 27.55], [2.93, 12.65, 48.7], [0.62, 12.65, 48.7], [0.62, 12.65, 46.4], [2.93, 12.65, 46.42], [2.92, 12.65, 44.06], [2.92, 0.55, 44.06], [0.62, 12.65, 41.7], [2.92, 12.65, 41.7], [2.92, 12.65, 39.33], [0.62, 12.65, 39.33], [0.62, 12.65, 36.97], [2.92, 12.65, 36.97], [2.92, 12.65, 34.61], [0.62, 12.65, 34.61], [0.62, 12.65, 32.25], [2.92, 12.65, 32.25], [2.92, 12.64, 29.9], [0.61, 12.66, 29.9], [0.61, 12.62, 27.58], [2.91, 12.57, 27.69], [2.93, 2.97, 48.7], [0.62, 2.97, 48.7], [0.62, 2.97, 46.4], [2.93, 2.97, 46.42], [2.92, 2.97, 44.06], [2.92, 5.39, 44.06], [0.62, 2.97, 41.7], [2.92, 2.97, 41.7], [2.92, 2.97, 39.33], [0.62, 2.97, 39.33], [0.62, 2.97, 36.97], [2.92, 2.97, 36.97], [2.92, 2.97, 34.61], [0.62, 2.97, 34.61], [0.62, 2.97, 32.25], [2.92, 2.97, 32.25], [2.94, 2.96, 29.87], [0.64, 2.97, 29.87], [0.67, 2.96, 27.52], [3.0, 3.0, 27.64]], "relaxed_positions_A": [[1.59, 5.14, 7.3], [3.02, 1.51, 7.31], [4.58, 0.52, 8.15], [0.04, 4.15, 8.15], [2.34, 2.32, 7.98], [2.27, 5.95, 7.98], [1.04, 2.32, 7.93], [3.57, 5.95, 7.93], [2.93, 3.18, 8.77], [1.68, 6.81, 8.77], [3.96, 0.83, 10.06], [0.65, 4.46, 10.06], [2.32, 3.46, 10.76], [2.29, 7.09, 10.76], [0.0, 5.28, 10.79], [4.62, 1.65, 10.79], [3.34, 5.28, 10.76], [1.28, 1.65, 10.77], [0.64, 6.1, 11.55], [3.98, 2.47, 11.55], [1.67, 3.76, 12.75], [2.95, 0.13, 12.75], [4.62, 6.4, 13.51], [4.62, 2.77, 13.51], [2.31, 0.95, 13.51], [2.31, 4.58, 13.51], [1.02, 0.95, 13.51], [3.6, 4.58, 13.51], [2.95, 1.77, 14.27], [1.67, 5.4, 14.27], [3.97, 6.7, 15.47], [0.64, 3.07, 15.47], [2.31, 2.08, 16.22], [2.31, 5.71, 16.22], [4.62, 3.89, 16.22], [4.62, 0.26, 16.22], [3.33, 3.89, 16.22], [1.29, 0.26, 16.22], [0.64, 4.71, 16.98], [3.97, 1.08, 16.98], [1.67, 2.38, 18.18], [2.95, 6.01, 18.18], [4.62, 5.01, 18.94], [4.62, 1.38, 18.94], [2.31, 6.83, 18.94], [2.31, 3.2, 18.94], [1.02, 6.83, 18.94], [3.6, 3.2, 18.94], [2.95, 0.39, 19.69], [1.67, 4.02, 19.69], [3.99, 5.32, 20.86], [0.66, 1.65, 20.89], [2.32, 0.65, 21.74], [2.32, 4.3, 21.57], [0.01, 2.48, 21.61], [0.02, 6.14, 21.59], [3.35, 2.47, 21.65], [1.3, 6.15, 21.61], [0.66, 3.34, 22.31], [3.99, 6.96, 22.34], [1.64, 1.09, 23.73], [2.92, 4.6, 23.47], [4.57, 3.7, 24.15], [4.83, 0.2, 24.92], [2.34, 5.38, 24.3], [2.2, 1.99, 24.47], [1.06, 5.46, 24.31], [3.48, 2.02, 24.58], [3.05, 6.04, 25.13], [1.46, 2.82, 25.1], [1.59, 12.4, 7.3], [3.02, 8.77, 7.31], [4.58, 7.78, 8.15], [0.04, 11.41, 8.15], [2.34, 9.58, 7.98], [2.27, 13.21, 7.98], [1.04, 9.58, 7.93], [3.57, 13.21, 7.93], [2.93, 10.44, 8.77], [1.68, 14.07, 8.77], [3.96, 8.09, 10.06], [0.65, 11.72, 10.06], [2.32, 10.72, 10.76], [2.29, 14.35, 10.76], [0.0, 12.54, 10.79], [4.62, 8.91, 10.79], [3.34, 12.54, 10.76], [1.28, 8.91, 10.77], [0.64, 13.36, 11.55], [3.98, 9.73, 11.55], [1.67, 11.02, 12.75], [2.95, 7.39, 12.75], [4.62, 13.66, 13.51], [4.62, 10.03, 13.51], [2.31, 8.21, 13.51], [2.31, 11.84, 13.51], [1.02, 8.21, 13.51], [3.6, 11.84, 13.51], [2.95, 9.03, 14.27], [1.67, 12.66, 14.27], [3.97, 13.96, 15.47], [0.64, 10.33, 15.47], [2.31, 9.34, 16.22], [2.31, 12.97, 16.22], [4.62, 11.15, 16.22], [4.62, 7.52, 16.22], [3.33, 11.15, 16.22], [1.29, 7.52, 16.22], [0.64, 11.97, 16.98], [3.97, 8.34, 16.98], [1.67, 9.64, 18.18], [2.95, 13.27, 18.18], [4.62, 12.28, 18.94], [4.62, 8.64, 18.94], [2.31, 14.09, 18.94], [2.31, 10.46, 18.94], [1.02, 14.09, 18.94], [3.6, 10.46, 18.94], [2.95, 7.65, 19.69], [1.67, 11.28, 19.69], [4.01, 12.56, 20.98], [0.66, 8.99, 20.95], [2.33, 7.98, 21.65], [2.35, 11.62, 21.74], [0.04, 9.79, 21.74], [0.0, 13.4, 21.76], [3.37, 9.8, 21.76], [1.3, 13.37, 21.8], [0.71, 10.57, 22.52], [3.99, 14.23, 22.47], [1.82, 8.15, 23.7], [3.05, 11.93, 23.94], [0.19, 10.84, 24.51], [4.63, 7.17, 24.22], [2.45, 12.82, 24.66], [2.47, 8.98, 24.47], [1.16, 12.69, 24.88], [3.77, 8.96, 24.49], [3.05, 13.83, 25.13], [1.85, 9.82, 25.18], [0.57, 5.35, 48.62], [2.88, 5.35, 48.62], [2.88, 5.35, 46.32], [0.57, 5.35, 46.34], [0.57, 5.35, 43.98], [0.57, 7.77, 43.98], [2.88, 5.35, 41.62], [0.57, 5.35, 41.62], [0.57, 5.35, 39.26], [2.88, 5.35, 39.26], [2.88, 5.35, 36.89], [0.57, 5.35, 36.89], [0.57, 5.35, 34.53], [2.88, 5.35, 34.53], [2.88, 5.35, 32.17], [0.57, 5.35, 32.17], [0.58, 5.34, 29.81], [2.89, 5.37, 29.83], [2.9, 5.41, 27.47], [0.58, 5.39, 27.54], [0.57, 10.19, 48.62], [2.88, 10.19, 48.62], [2.88, 10.19, 46.32], [0.57, 10.19, 46.34], [0.57, 10.19, 43.98], [0.57, 12.61, 43.98], [2.88, 10.19, 41.62], [0.57, 10.19, 41.62], [0.57, 10.19, 39.26], [2.88, 10.19, 39.26], [2.88, 10.19, 36.89], [0.57, 10.19, 36.89], [0.57, 10.19, 34.53], [2.88, 10.19, 34.53], [2.88, 10.19, 32.17], [0.57, 10.19, 32.17], [0.56, 10.21, 29.83], [2.85, 10.2, 29.84], [2.84, 10.19, 27.5], [0.48, 10.26, 27.55], [2.88, 7.77, 48.62], [0.57, 7.77, 48.62], [0.57, 7.77, 46.32], [2.88, 7.77, 46.34], [2.88, 7.77, 43.98], [2.88, 10.19, 43.98], [0.57, 7.77, 41.62], [2.88, 7.77, 41.62], [2.88, 7.77, 39.26], [0.57, 7.77, 39.26], [0.57, 7.77, 36.89], [2.88, 7.77, 36.89], [2.88, 7.77, 34.53], [0.57, 7.77, 34.53], [0.57, 7.77, 32.17], [2.88, 7.77, 32.17], [2.88, 7.78, 29.84], [0.57, 7.79, 29.82], [0.56, 7.8, 27.61], [2.88, 7.82, 27.6], [0.57, 0.51, 48.62], [2.88, 0.51, 48.62], [2.88, 0.51, 46.32], [0.57, 0.51, 46.34], [0.57, 0.51, 43.98], [0.57, 2.93, 43.98], [2.88, 0.51, 41.62], [0.57, 0.51, 41.62], [0.57, 0.51, 39.26], [2.88, 0.51, 39.26], [2.88, 0.51, 36.89], [0.57, 0.51, 36.89], [0.57, 0.51, 34.53], [2.88, 0.51, 34.53], [2.88, 0.51, 32.17], [0.57, 0.51, 32.17], [0.57, 0.52, 29.81], [2.88, 0.51, 29.74], [2.87, 0.47, 27.44], [0.55, 0.49, 27.17], [2.88, 12.61, 48.62], [0.57, 12.61, 48.62], [0.57, 12.61, 46.32], [2.88, 12.61, 46.34], [2.88, 12.61, 43.98], [2.88, 0.51, 43.98], [0.57, 12.61, 41.62], [2.88, 12.61, 41.62], [2.88, 12.61, 39.26], [0.57, 12.61, 39.26], [0.57, 12.61, 36.89], [2.88, 12.61, 36.89], [2.88, 12.61, 34.53], [0.57, 12.61, 34.53], [0.57, 12.61, 32.17], [2.88, 12.61, 32.17], [2.87, 12.61, 29.81], [0.57, 12.65, 29.81], [0.56, 12.56, 27.5], [2.87, 12.55, 27.61], [2.88, 2.93, 48.62], [0.57, 2.93, 48.62], [0.57, 2.93, 46.32], [2.88, 2.93, 46.34], [2.88, 2.93, 43.98], [2.88, 5.35, 43.98], [0.57, 2.93, 41.62], [2.88, 2.93, 41.62], [2.88, 2.93, 39.26], [0.57, 2.93, 39.26], [0.57, 2.93, 36.89], [2.88, 2.93, 36.89], [2.88, 2.93, 34.53], [0.57, 2.93, 34.53], [0.57, 2.93, 32.17], [2.88, 2.93, 32.17], [2.89, 2.94, 29.78], [0.59, 2.9, 29.79], [0.62, 2.97, 27.44], [2.95, 2.98, 27.57]], "largest_force_eV_per_A": 0.295}, "notes_on_the_results": {"warnings": ["Relaxation hadn't settled in the joined cell (0.29 eV/Å)."]}, "run_times": ["structure search with the learned potential PET-MAD and D3 (260 atoms): 895 s on 16 vCPUs (Intel Xeon).", "r²SCAN+rVV10 potentials and edges of a bulk crystal in our DFT code (10 atoms): 5 s on 16 vCPUs (AMD EPYC).", "HSE06 band edges of a bulk crystal in our DFT code (10 atoms): 7 s on 16 vCPUs (AMD EPYC).", "r²SCAN+rVV10 potentials and edges of a bulk crystal in our DFT code (2 atoms): 7 s on 16 vCPUs (AMD EPYC).", "HSE06 band edges of a bulk crystal in our DFT code (2 atoms): 9 s on 16 vCPUs (AMD EPYC).", "r²SCAN+rVV10 relaxation of a slab in our DFT code, 4 runs (120 to 260 atoms): 667 to 4,743 s each on 16 vCPUs (AMD EPYC, Intel Xeon).", "r²SCAN+rVV10 single point of a slab in our DFT code, 2 runs (120 to 260 atoms): 463 to 3,074 s each on 16 vCPUs (AMD EPYC).", "r²SCAN+rVV10 relaxation of a slab in our DFT code (140 atoms): 315 s on 16 vCPUs (AMD EPYC).", "r²SCAN+rVV10 single point of a slab in our DFT code (140 atoms): 103 s on 16 vCPUs (AMD EPYC)."]}